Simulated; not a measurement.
{"series": "Wet etching by F⁻ with NH₄⁺, with 3 further water molecules: Si–N(SiH₃)₂, with NH₂ or OH on the centre", "what_changes": "the number of OH groups on the centre", "about": "These values are gathered from the members' own records, and the series may have further members that aren't given here. A pair of members is compared in the methods that have both. The methods disagree on it if two put it in opposite orders, each by more than any stated margin, and it's otherwise too close to tell if one is within that margin. Signs are counted likewise. A percentage is null where the mean size is within the margin. Agreement between methods doesn't show that they're right.", "quantities": [{"quantity": "the free-energy barrier at 25 °C, in kJ/mol, as the largest rise from the separate reactants, their complex or an intermediate", "methods_and_checks": ["Each cluster is a free molecule, whose name gives the bond that breaks after a dash, or as atoms 1 and 2 of its SMILES, and one step's rate isn't a film's etch rate. The functionals' values are def2-TZVPD single points by PySCF 2.15.1, in SMD water unless another continuum is named, on B3LYP-D4's structures, which a learned potential proposed, and with B3LYP-D4's vibrations. Any CCSD(T) is Psi4 1.11's DLPNO, with MP2's correction to the basis limit and ωB97M-V's solvation. The separate reactants are the cluster alone, and the etchant with its waters, each at 1 mol/L but for water, which is pure. Every method's barrier is along the path whose top is the lowest found by ωB97M-V, though it may start from a minimum beside that path, and every method's highest free energy is on that same path, which needn't be the lowest by the other methods. These calculations missed their check against measurements. ωB97M-V's barriers are 13 kJ/mol (17%) off on average for molecules in water, and order 49 of 53 clearly different pairs rightly, but its differences are about as far off as the measured ones are large. Against films' etch rates it's 27 kJ/mol (30%) off for Si, Ge and their compounds, and 44 (54%) too low for metals' oxides. It orders only 24 of 35 clear pairs of films rightly, and wrongly makes nitride faster than silica in dilute HF, and Ge slower than Si in H₂O₂.", "The etchant's parts start together, and the cost of bringing them together from a dilute bath is left out."]}, {"quantity": "the path's highest free energy above the separate reactants at 25 °C, in kJ/mol", "methods_and_checks": ["Each cluster is a free molecule, whose name gives the bond that breaks after a dash, or as atoms 1 and 2 of its SMILES, and one step's rate isn't a film's etch rate. The functionals' values are def2-TZVPD single points by PySCF 2.15.1, in SMD water unless another continuum is named, on B3LYP-D4's structures, which a learned potential proposed, and with B3LYP-D4's vibrations. Any CCSD(T) is Psi4 1.11's DLPNO, with MP2's correction to the basis limit and ωB97M-V's solvation. The separate reactants are the cluster alone, and the etchant with its waters, each at 1 mol/L but for water, which is pure. Every method's barrier is along the path whose top is the lowest found by ωB97M-V, though it may start from a minimum beside that path, and every method's highest free energy is on that same path, which needn't be the lowest by the other methods. These calculations missed their check against measurements. ωB97M-V's barriers are 13 kJ/mol (17%) off on average for molecules in water, and order 49 of 53 clearly different pairs rightly, but its differences are about as far off as the measured ones are large. Against films' etch rates it's 27 kJ/mol (30%) off for Si, Ge and their compounds, and 44 (54%) too low for metals' oxides. It orders only 24 of 35 clear pairs of films rightly, and wrongly makes nitride faster than silica in dilute HF, and Ge slower than Si in H₂O₂.", "The etchant's parts start together, and the cost of bringing them together from a dilute bath is left out."], "members": [{"member": "Si(NH₂)₃–N(SiH₃)₂", "ωB97M-V": 68.2, "PBE0-D3(BJ)": 64.1, "r²SCAN-D4": 64.6, "LC-ωPBE-D3(BJ)": 71.7, "ωB97M-V in C-PCM": 69.1}, {"member": "Si(NH₂)₂(OH)–N(SiH₃)₂", "ωB97M-V": 62.3, "PBE0-D3(BJ)": 61.4, "r²SCAN-D4": 53.3, "LC-ωPBE-D3(BJ)": 66.4, "ωB97M-V in C-PCM": 62.4}, {"member": "Si(NH₂)(OH)₂–N(SiH₃)₂", "ωB97M-V": 60.9, "PBE0-D3(BJ)": 56.8, "r²SCAN-D4": 50.7, "LC-ωPBE-D3(BJ)": 62.4, "ωB97M-V in C-PCM": 63.4}, {"member": "Si(OH)₃–N(SiH₃)₂", "ωB97M-V": 68.8, "PBE0-D3(BJ)": 65.9, "r²SCAN-D4": 59.2, "LC-ωPBE-D3(BJ)": 73.5, "ωB97M-V in C-PCM": 59.2}], "agreement": {"margin": 4.0, "all methods": {"on_each_member's_sign": {"agree": 4, "disagree": 0}, "on_each_pair's_order": {"agree": 1, "disagree": 1, "too_close_to_tell": 4}}, "PBE0-D3(BJ) against ωB97M-V": {"on_each_member's_sign": {"agree": 4, "disagree": 0}, "on_each_pair's_order": {"agree": 3, "disagree": 0, "too_close_to_tell": 3}, "mean_difference": -3.0, "mean_absolute_difference_as_percent_of_the_mean_size": 4.6, "mean_absolute_difference_in_changes_between_members_as_percent_of_their_mean_size": 36.5}, "r²SCAN-D4 against ωB97M-V": {"on_each_member's_sign": {"agree": 4, "disagree": 0}, "on_each_pair's_order": {"agree": 4, "disagree": 0, "too_close_to_tell": 2}, "mean_difference": -8.1, "mean_absolute_difference_as_percent_of_the_mean_size": 12.5, "mean_absolute_difference_in_changes_between_members_as_percent_of_their_mean_size": 68.9}, "LC-ωPBE-D3(BJ) against ωB97M-V": {"on_each_member's_sign": {"agree": 4, "disagree": 0}, "on_each_pair's_order": {"agree": 4, "disagree": 0, "too_close_to_tell": 2}, "mean_difference": 3.45, "mean_absolute_difference_as_percent_of_the_mean_size": 5.3, "mean_absolute_difference_in_changes_between_members_as_percent_of_their_mean_size": 34.5}, "ωB97M-V in C-PCM against ωB97M-V": {"on_each_member's_sign": {"agree": 4, "disagree": 0}, "on_each_pair's_order": {"agree": 2, "disagree": 1, "too_close_to_tell": 3}, "mean_difference": -1.53, "mean_absolute_difference_as_percent_of_the_mean_size": 5.0, "mean_absolute_difference_in_changes_between_members_as_percent_of_their_mean_size": 125.3}}}]}